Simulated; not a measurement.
{"material": "P-4m2 CdZnTe₂(100) [zincblende (110)] on P6₃/mmc InGaO₃(10-12)", "family": "junctions of semiconductors and insulators", "design": {"substrate": "InGaO3", "film": "CdZnTe2", "fit": 1}, "method": "One abrupt interface between two stoichiometric slabs in vacuum, at 0 K, with the film strained to the substrate. Indices are on the axes of each space group's standard setting. Each crystal was relaxed beforehand in r²SCAN+rVV10 in VASP. The learned potential PET-MAD ranked its faces and endings, and with D3 chose the arrangement, and but for magnetic metals and some other magnets set the film's thinning and inner displacements and each slab's far face, which DFT holds as they are. r²SCAN+rVV10 in our DFT code (PAW, 480 eV, dipole correction) relaxed up to 6 Å on each side of the interface, and the same atoms of each slab alone, for up to three pairs of endings. The values are those of the pair with the highest work of separation less the cost of its two cuts, which is the potential's less what the bare slabs gain in DFT. Band edges are those of the unstrained bulk crystals in HSE06, plus any spin–orbit shift from r²SCAN in VASP, lined up by the atoms' potentials in each slab's middle, and followed to the interface along any field there.", "check_against_measurements": {"summary": "The valence offsets were compared with published measurements on 103 pairs, whatever face was measured, and the conduction offsets on 40, many of them derived from measured gaps. They were 0.91 and 0.93 eV off (root mean square). Half of the valence offsets were within 0.38 eV, but 19 missed by over 1 eV, and the worst by 3.9 eV. Sorted afterwards, those with a face that is said to be made neutral by a partly filled plane, or with a warning of a field, did no better than predicting no change, and those with a gap of over 6 eV were about 1.2 eV off. The work and the dipole are unchecked. About a fifth of the library was added after this comparison: most of its magnets, ordered alloys and semimetals, every crystal of over 24 atoms, and those with Pr, Nd or a noble gas.", "properties": {"valence offset": {"bar": "missed, with a mean error in a change of 0.92 eV, against a bar of 0.35 and 1.76 for predicting no change", "least_change_taken_as_resolved": "0.95 eV"}, "conduction offset": {"bar": "missed, with a mean error in a change of 0.70 eV, against a bar of 0.35 and 1.42 for predicting no change", "least_change_taken_as_resolved": "0.95 eV"}}}, "warnings": ["Under this face, CdZnTe₂'s ordered cell has planes with unlike shares of Cd and Zn, where a random alloy's are alike. So its bare levels and the values belong to this ordering and ending, and needn't be the alloy's.", "CdZnTe₂ is a small ordered cell, which stands for a crystal whose mixed atoms are usually disordered. Its gap and band edges may differ from a random one's by a few tenths of an eV.", "Nothing tests how far the two crystals would react in time, or whether this interface could be grown. Other faces, endings or oxygen contents can give very different values."], "caution": "Some of these results are doubtful; see the notes after them.", "substrate": {"formula": "InGaO3", "space_group": "P6_3/mmc", "lattice_lengths_A": [3.322, 3.322, 12.027], "face": "(10-12)", "cells_in_the_ending": 1, "outer_planes_before_relaxing": "O₂, GaO at 0.9 Å, In₂ at 1.3 Å, GaO at 1.7 Å (the cut goes through a plane of O₄, and leaves it partly filled, with O₂)", "on_the_relaxed_bare_face": "each element's outermost atom lies at a depth of 0.0 Å for O, 0.9 Å for Ga and 1.0 Å for In", "hse06_gap_eV": 3.3, "r2scan_rvv10_gap_without_spin_orbit_coupling_eV": 2.19, "spin_orbit_coupling_included": true, "bare_ionisation_energy_eV": 9.21, "bare_electron_affinity_eV": 5.92}, "film": {"formula": "CdZnTe2", "space_group": "P-4m2", "lattice_lengths_A": [4.431, 4.431, 6.381], "face": "(100)", "cells_in_the_ending": 1, "outer_planes_before_relaxing": "ZnTe, CdTe at 2.2 Å", "on_the_relaxed_bare_face": "each element's outermost atom lies at a depth of 0.0 Å for Te, 0.8 Å for Zn and 2.2 Å for Cd", "note": "The lattice lengths are the unstrained crystal's, and the bare levels the strained film's.", "hse06_gap_eV": 1.53, "r2scan_rvv10_gap_without_spin_orbit_coupling_eV": 1.36, "spin_orbit_coupling_included": true, "bare_ionisation_energy_eV": 5.44, "bare_electron_affinity_eV": 3.91}, "fit": "3 cells of CdZnTe₂(100) on 2 of InGaO₃(10-12), with [001] along [1-210], in 88.6 Å² and 200 atoms; the film is strained by +4.1% and +0.3% in the plane and −1.9% along its normal", "values": {"valence_offset_eV": 3.02, "conduction_offset_eV": 1.25, "work_of_separation_J_per_m2": 0.73, "shortest_distance_across_A": 1.91, "interface_dipole_eV": -0.76, "alignment": "staggered (type II), with the lower conduction edge in InGaO₃ and the higher valence edge in CdZnTe₂"}, "standard_errors": {}, "definitions": {"valence_offset_eV": "The film's valence edge less the substrate's.", "conduction_offset_eV": "The film's conduction edge less the substrate's.", "work_of_separation_J_per_m2": "The energy to part the interface into two relaxed slabs, with the film still strained.", "shortest_distance_across_A": "The shortest distance between an atom of the substrate and one of the film.", "interface_dipole_eV": "How far joining raises the film's levels against the substrate's, from where a common vacuum level puts them."}, "search": ["the learned potential PET-MAD, with D3's dispersion, relaxed 32 placings of 2 pairs of endings, and has a work of separation of 0.86 J/m² for this one", "InGaO₃ ends, before relaxing and in one cell of its face, in O₂, GaO at 0.9 Å, In₂ at 1.3 Å, GaO at 1.7 Å (the cut goes through a plane of O₄, and leaves it partly filled, with O₂)", "CdZnTe₂ ends, before relaxing and in one cell of its face, in ZnTe, CdTe at 2.2 Å", "CdZnTe₂'s indices are on its ordered cell's axes, and its (100) is the (110) face of its parent zincblende"], "other_endings": ["in the same DFT with CdZnTe₂ ending in CdTe, ZnTe at 2.2 Å, which ranks 0.08 J/m² behind: valence offset +3.12 eV, conduction offset +1.35 eV, dipole −0.75 eV and work of separation 0.65 J/m², with a bare ionisation energy of 5.34 eV for CdZnTe₂ and Cd–O nearest across (its joined cell's furthest atom, of Cd, moved 0.63 Å; less sure, for charge in r²SCAN's own bands and states deep in a bare slab's gap)"], "bonding": "shortest distance across 1.91 Å (Zn–O, the film's atom first); contacts within 1.17 times their covalent radii and 0.7 Å of both atoms' shortest: Zn–O 2.3 per nm² at 1.91–2.03 Å, Te–In 2.3 per nm² at 2.96–3.21 Å, Te–Ga 1.1 per nm² at 2.97 Å", "structure": {"cell_A": [[6.643, 0.0, 0.0], [0.0, 13.332, 0.0], [0.0, 0.0, 53.76]], "symbols": "O O Ga O In In O Ga O O O O Ga O In In O Ga O O O O Ga O In In O Ga O O O O Ga O In In O Ga O O O O Ga O In In O Ga O O O O Ga O In In O Ga O O O O Ga O In In O Ga O O O O Ga O In In O Ga O O O O Ga O In In O Ga O O O O Ga O In In O Ga O O O O Ga O In In O Ga O O O O Ga O In In O Ga O O O O Ga O In In O Ga O O O O Ga O In In O Ga O O Cd Te Zn Te Cd Te Zn Te Cd Te Zn Te Cd Te Zn Te Cd Te Zn Te Cd Te Zn Te Cd Te Zn Te Cd Te Zn Te Cd Te Zn Te Cd Te Zn Te Cd Te Zn Te Cd Te Zn Te Cd Te Zn Te Cd Te Zn Te Cd Te Zn Te", "substrate_atoms": 140, "positions_from_the_learned_potential_A": [[1.64, 6.36, 7.33], [1.66, 2.35, 7.61], [0.0, 2.12, 8.27], [6.64, 10.96, 8.1], [6.63, 5.93, 8.37], [1.66, 12.19, 8.75], [6.64, 0.28, 8.93], [0.0, 9.48, 9.22], [6.64, 7.76, 9.79], [0.0, 3.12, 9.91], [1.66, 10.02, 9.98], [1.67, 5.36, 9.89], [1.66, 3.62, 10.71], [1.66, 12.45, 10.9], [1.66, 7.05, 11.16], [0.0, 0.51, 11.2], [1.66, 1.82, 11.6], [1.66, 10.68, 11.76], [1.66, 8.87, 12.45], [1.66, 4.42, 12.49], [0.0, 11.05, 12.55], [3.32, 6.61, 12.49], [3.32, 4.83, 13.36], [0.0, 0.34, 13.38], [0.0, 8.37, 13.79], [1.66, 1.7, 13.79], [3.32, 3.06, 14.2], [0.0, 11.91, 14.22], [0.0, 10.14, 15.07], [0.0, 5.65, 15.09], [1.66, 12.32, 15.09], [1.66, 7.83, 15.11], [1.66, 6.07, 15.95], [1.66, 1.58, 15.98], [1.66, 9.61, 16.39], [0.0, 2.94, 16.39], [1.66, 4.3, 16.8], [1.66, 13.15, 16.82], [1.66, 11.38, 17.66], [1.66, 6.9, 17.68], [0.0, 0.23, 17.68], [3.32, 9.07, 17.71], [3.32, 7.31, 18.55], [0.0, 2.82, 18.57], [0.0, 10.85, 18.98], [1.66, 4.18, 18.98], [3.32, 5.55, 19.39], [0.0, 1.06, 19.41], [0.01, 12.6, 20.33], [0.02, 8.15, 20.27], [1.65, 1.49, 20.29], [1.67, 10.33, 20.34], [1.68, 8.56, 21.11], [1.66, 4.09, 21.27], [1.67, 12.06, 21.61], [0.01, 5.49, 21.55], [1.64, 6.84, 22.06], [1.61, 2.3, 22.01], [1.6, 0.49, 22.8], [1.74, 9.38, 22.85], [6.59, 2.63, 22.97], [3.36, 11.62, 23.06], [3.33, 9.87, 23.78], [6.56, 5.53, 23.84], [0.01, 0.2, 24.22], [1.68, 6.86, 24.29], [3.45, 8.19, 24.74], [6.55, 3.78, 24.49], [1.59, 3.49, 25.08], [1.78, 0.63, 25.43], [4.96, 6.36, 7.33], [4.99, 2.35, 7.61], [3.32, 2.12, 8.27], [3.32, 10.96, 8.1], [3.31, 5.93, 8.37], [4.98, 12.19, 8.75], [3.32, 0.28, 8.93], [3.32, 9.48, 9.22], [3.32, 7.76, 9.79], [3.32, 3.12, 9.91], [4.98, 10.02, 9.98], [4.99, 5.36, 9.89], [4.98, 3.62, 10.71], [4.98, 12.45, 10.9], [4.98, 7.05, 11.16], [3.32, 0.51, 11.2], [4.98, 1.82, 11.6], [4.98, 10.68, 11.76], [4.98, 8.87, 12.45], [4.98, 4.42, 12.49], [3.32, 11.05, 12.55], [6.64, 6.61, 12.49], [6.64, 4.83, 13.36], [3.32, 0.34, 13.38], [3.32, 8.37, 13.79], [4.98, 1.7, 13.79], [6.64, 3.06, 14.2], [3.32, 11.91, 14.22], [3.32, 10.14, 15.07], [3.32, 5.65, 15.09], [4.98, 12.32, 15.09], [4.98, 7.83, 15.11], [4.98, 6.07, 15.95], [4.98, 1.58, 15.98], [4.98, 9.61, 16.39], [3.32, 2.94, 16.39], [4.98, 4.3, 16.8], [4.98, 13.15, 16.82], [4.98, 11.38, 17.66], [4.98, 6.9, 17.68], [3.32, 0.23, 17.68], [6.64, 9.07, 17.71], [6.64, 7.31, 18.55], [3.32, 2.82, 18.57], [3.32, 10.85, 18.98], [4.98, 4.18, 18.98], [6.64, 5.55, 19.39], [3.32, 1.06, 19.41], [3.32, 12.62, 20.32], [3.32, 8.11, 20.29], [4.98, 1.49, 20.26], [4.98, 10.34, 20.33], [4.99, 8.58, 21.06], [4.97, 4.1, 21.24], [5.0, 12.09, 21.6], [3.31, 5.54, 21.52], [5.01, 6.84, 21.9], [4.99, 2.32, 21.96], [5.06, 0.53, 22.75], [4.98, 9.33, 22.86], [3.32, 2.52, 22.94], [0.02, 11.55, 23.18], [0.05, 9.75, 23.62], [3.4, 5.51, 23.7], [3.38, 0.29, 24.05], [5.03, 7.04, 24.0], [0.04, 8.23, 24.68], [3.22, 3.79, 24.34], [4.85, 3.49, 25.26], [4.97, 0.01, 25.41], [0.24, 10.45, 45.72], [5.42, 12.68, 46.43], [4.05, 12.67, 44.2], [2.54, 10.45, 44.16], [0.7, 10.44, 41.99], [5.57, 12.67, 41.98], [4.03, 12.67, 39.81], [2.52, 10.44, 39.81], [0.7, 10.44, 37.64], [5.57, 12.67, 37.64], [4.03, 12.67, 35.47], [2.52, 10.44, 35.47], [0.7, 10.44, 33.29], [5.57, 12.67, 33.29], [3.98, 12.59, 31.2], [2.5, 10.4, 31.06], [0.83, 10.35, 28.78], [5.69, 12.52, 29.16], [4.25, 12.71, 27.08], [2.54, 10.71, 26.46], [0.24, 1.57, 45.72], [5.42, 3.79, 46.43], [4.05, 3.79, 44.2], [2.54, 1.57, 44.16], [0.7, 1.56, 41.99], [5.57, 3.78, 41.98], [4.03, 3.78, 39.81], [2.52, 1.56, 39.81], [0.7, 1.56, 37.64], [5.57, 3.78, 37.64], [4.03, 3.78, 35.47], [2.52, 1.56, 35.47], [0.7, 1.56, 33.29], [5.57, 3.78, 33.29], [3.96, 3.84, 31.22], [2.57, 1.56, 31.12], [0.48, 1.54, 29.24], [5.57, 3.82, 29.1], [4.01, 3.59, 27.07], [2.45, 1.36, 27.23], [0.24, 6.01, 45.72], [5.42, 8.23, 46.43], [4.05, 8.23, 44.2], [2.54, 6.01, 44.16], [0.7, 6.0, 41.99], [5.57, 8.22, 41.98], [4.03, 8.22, 39.81], [2.52, 6.0, 39.81], [0.7, 6.0, 37.64], [5.57, 8.22, 37.64], [4.03, 8.22, 35.47], [2.52, 6.0, 35.47], [0.7, 6.0, 33.29], [5.57, 8.22, 33.29], [4.1, 8.26, 31.08], [2.51, 6.06, 31.12], [0.6, 6.1, 29.03], [5.52, 8.29, 28.78], [3.58, 8.34, 26.89], [2.46, 5.96, 26.94]], "relaxed_positions_A": [[1.64, 6.36, 7.33], [1.66, 2.35, 7.61], [0.0, 2.12, 8.27], [6.64, 10.96, 8.1], [6.63, 5.93, 8.37], [1.66, 12.19, 8.75], [6.64, 0.28, 8.93], [0.0, 9.48, 9.22], [6.64, 7.76, 9.79], [0.0, 3.12, 9.91], [1.66, 10.02, 9.98], [1.67, 5.36, 9.89], [1.66, 3.62, 10.71], [1.66, 12.45, 10.9], [1.66, 7.05, 11.16], [0.0, 0.51, 11.2], [1.66, 1.82, 11.6], [1.66, 10.68, 11.76], [1.66, 8.87, 12.45], [1.66, 4.42, 12.49], [0.0, 11.05, 12.55], [3.32, 6.61, 12.49], [3.32, 4.83, 13.36], [0.0, 0.34, 13.38], [0.0, 8.37, 13.79], [1.66, 1.7, 13.79], [3.32, 3.06, 14.2], [0.0, 11.91, 14.22], [0.0, 10.14, 15.07], [0.0, 5.65, 15.09], [1.66, 12.32, 15.09], [1.66, 7.83, 15.11], [1.66, 6.07, 15.95], [1.66, 1.58, 15.98], [1.66, 9.61, 16.39], [0.0, 2.94, 16.39], [1.66, 4.3, 16.8], [1.66, 13.15, 16.82], [1.66, 11.38, 17.66], [1.66, 6.9, 17.68], [0.0, 0.23, 17.68], [3.32, 9.07, 17.71], [3.32, 7.31, 18.55], [0.0, 2.82, 18.57], [0.0, 10.85, 18.98], [1.66, 4.18, 18.98], [3.32, 5.55, 19.39], [0.0, 1.06, 19.41], [-0.01, 12.61, 20.28], [0.01, 8.16, 20.25], [1.66, 1.5, 20.25], [1.66, 10.32, 20.3], [1.67, 8.54, 21.11], [1.65, 4.07, 21.2], [1.65, 12.08, 21.61], [0.0, 5.45, 21.57], [1.65, 6.81, 22.02], [1.62, 2.28, 22.02], [1.59, 0.53, 22.77], [1.7, 9.33, 22.82], [6.58, 2.72, 22.88], [3.32, 11.53, 22.97], [3.27, 9.84, 23.78], [6.57, 5.55, 23.82], [-0.08, -0.05, 24.24], [1.68, 6.85, 24.31], [3.39, 8.16, 24.68], [6.57, 3.78, 24.45], [1.58, 3.52, 25.06], [1.54, -0.56, 25.29], [4.96, 6.36, 7.33], [4.99, 2.35, 7.61], [3.32, 2.12, 8.27], [3.32, 10.96, 8.1], [3.31, 5.93, 8.37], [4.98, 12.19, 8.75], [3.32, 0.28, 8.93], [3.32, 9.48, 9.22], [3.32, 7.76, 9.79], [3.32, 3.12, 9.91], [4.98, 10.02, 9.98], [4.99, 5.36, 9.89], [4.98, 3.62, 10.71], [4.98, 12.45, 10.9], [4.98, 7.05, 11.16], [3.32, 0.51, 11.2], [4.98, 1.82, 11.6], [4.98, 10.68, 11.76], [4.98, 8.87, 12.45], [4.98, 4.42, 12.49], [3.32, 11.05, 12.55], [6.64, 6.61, 12.49], [6.64, 4.83, 13.36], [3.32, 0.34, 13.38], [3.32, 8.37, 13.79], [4.98, 1.7, 13.79], [6.64, 3.06, 14.2], [3.32, 11.91, 14.22], [3.32, 10.14, 15.07], [3.32, 5.65, 15.09], [4.98, 12.32, 15.09], [4.98, 7.83, 15.11], [4.98, 6.07, 15.95], [4.98, 1.58, 15.98], [4.98, 9.61, 16.39], [3.32, 2.94, 16.39], [4.98, 4.3, 16.8], [4.98, 13.15, 16.82], [4.98, 11.38, 17.66], [4.98, 6.9, 17.68], [3.32, 0.23, 17.68], [6.64, 9.07, 17.71], [6.64, 7.31, 18.55], [3.32, 2.82, 18.57], [3.32, 10.85, 18.98], [4.98, 4.18, 18.98], [6.64, 5.55, 19.39], [3.32, 1.06, 19.41], [3.31, 12.62, 20.27], [3.31, 8.14, 20.24], [4.98, 1.47, 20.26], [4.98, 10.33, 20.3], [4.97, 8.57, 21.06], [4.96, 4.07, 21.18], [4.95, 12.11, 21.6], [3.3, 5.46, 21.56], [4.99, 6.8, 21.86], [4.96, 2.27, 22.01], [4.96, 0.52, 22.84], [4.93, 9.26, 22.84], [3.31, 2.64, 22.88], [-0.05, 11.45, 22.96], [0.01, 9.71, 23.56], [3.39, 5.49, 23.72], [3.2, 0.08, 24.25], [5.0, 7.02, 23.99], [0.01, 8.22, 24.66], [3.25, 3.74, 24.42], [4.92, 3.57, 25.27], [4.89, -0.46, 25.36], [0.43, 10.5, 45.8], [5.61, 12.72, 46.52], [4.24, 12.72, 44.29], [2.73, 10.5, 44.25], [0.89, 10.49, 42.07], [5.76, 12.71, 42.07], [4.22, 12.71, 39.9], [2.71, 10.49, 39.9], [0.89, 10.49, 37.73], [5.76, 12.71, 37.73], [4.22, 12.71, 35.55], [2.71, 10.49, 35.55], [0.89, 10.49, 33.38], [5.76, 12.71, 33.38], [4.18, 12.68, 31.24], [2.67, 10.47, 31.12], [0.91, 10.45, 28.85], [5.87, 12.67, 29.19], [4.3, 12.72, 27.17], [2.68, 10.58, 26.6], [0.43, 1.61, 45.8], [5.61, 3.83, 46.52], [4.24, 3.83, 44.29], [2.73, 1.61, 44.25], [0.89, 1.6, 42.07], [5.76, 3.83, 42.07], [4.22, 3.83, 39.9], [2.71, 1.6, 39.9], [0.89, 1.6, 37.73], [5.76, 3.83, 37.73], [4.22, 3.83, 35.55], [2.71, 1.6, 35.55], [0.89, 1.6, 33.38], [5.76, 3.83, 33.38], [4.15, 3.8, 31.26], [2.7, 1.58, 31.23], [0.88, 1.6, 29.01], [5.86, 3.87, 29.22], [4.29, 3.68, 27.19], [2.84, 1.58, 27.07], [0.43, 6.06, 45.8], [5.61, 8.28, 46.52], [4.24, 8.28, 44.29], [2.73, 6.06, 44.25], [0.89, 6.05, 42.07], [5.76, 8.27, 42.07], [4.22, 8.27, 39.9], [2.71, 6.05, 39.9], [0.89, 6.05, 37.73], [5.76, 8.27, 37.73], [4.22, 8.27, 35.55], [2.71, 6.05, 35.55], [0.89, 6.05, 33.38], [5.76, 8.27, 33.38], [4.25, 8.32, 31.18], [2.74, 6.08, 31.24], [0.83, 6.15, 29.17], [5.71, 8.3, 28.92], [3.7, 8.3, 27.1], [2.59, 5.96, 26.97]], "largest_force_eV_per_A": 0.06}, "notes_on_the_results": {"warnings": ["Alone, the slab of InGaO₃ has states deep in its gap, as a face that isn't fully reconstructed does. Its bare levels, the dipole and the work may therefore be far from a real surface's, and so may the line-up where the crystals hardly bond."]}, "run_times": ["structure search with the learned potential PET-MAD and D3 (200 atoms): 727 s on 16 vCPUs (AMD EPYC).", "r²SCAN+rVV10 potentials and edges of a bulk crystal in our DFT code, 2 runs (4 to 10 atoms): 5 to 6 s each on 16 vCPUs (AMD EPYC).", "HSE06 band edges of a bulk crystal in our DFT code, 2 runs (4 to 10 atoms): 8 s each on 16 vCPUs (AMD EPYC).", "r²SCAN+rVV10 relaxation of a slab in our DFT code, 6 runs (60 to 200 atoms): 56 to 3,810 s each on 16 vCPUs (AMD EPYC).", "r²SCAN+rVV10 single point of a slab in our DFT code, 5 runs (60 to 200 atoms): 56 to 981 s each on 16 vCPUs (AMD EPYC, Intel Xeon)."]}